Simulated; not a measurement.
{"series": "Wet etching by H₃O⁺ (hydrolysis), with 1 further water molecule: Ga(OH)₂(H₂O) bound to an element of group V", "what_changes": "the group that leaves", "about": "These values are gathered from the members' own records, and the series may have further members that aren't given here. A pair of members is compared in the methods that have both. The methods disagree on it if two put it in opposite orders, each by more than any stated margin, and it's otherwise too close to tell if one is within that margin. Signs are counted likewise. A percentage is null where the mean size is within the margin. Agreement between methods doesn't show that they're right.", "quantities": [{"quantity": "the free-energy barrier at 25 °C, in kJ/mol, as the largest rise from the separate reactants, their complex or an intermediate", "methods_and_checks": ["Each cluster is a free molecule, whose name gives the bond that breaks after a dash, or as atoms 1 and 2 of its SMILES, and one step's rate isn't a film's etch rate. The functionals' values are def2-TZVPD single points by PySCF 2.15.1, in SMD water unless another continuum is named, on B3LYP-D4's structures, which a learned potential proposed, and with B3LYP-D4's vibrations. Any CCSD(T) is Psi4 1.11's DLPNO, with MP2's correction to the basis limit and ωB97M-V's solvation. The separate reactants are the cluster alone, and the etchant with its waters, each at 1 mol/L but for water, which is pure. Every method's barrier is along the path whose top is the lowest found by ωB97M-V, though it may start from a minimum beside that path, and every method's highest free energy is on that same path, which needn't be the lowest by the other methods. These calculations missed their check against measurements. ωB97M-V's barriers are 13 kJ/mol (17%) off on average for molecules in water, and order 49 of 53 clearly different pairs rightly, but its differences are about as far off as the measured ones are large. Against films' etch rates it's 27 kJ/mol (30%) off for Si, Ge and their compounds, and 44 (54%) too low for metals' oxides. It orders only 24 of 35 clear pairs of films rightly, and wrongly makes nitride faster than silica in dilute HF, and Ge slower than Si in H₂O₂.", "A metal starts with at most four neighbours here, fewer than it has in many solids, and so may react far more easily than its film. Its levels include its uptake of water, which is taken to be fast, so they aren't like for like with a nonmetal's. It can take up only the case's own few waters, which it shares with any second metal, so it may still have too few.", "The continuum alone hydrates a small ion too weakly, so with few waters the separate reactants lie too high, by tens of kJ/mol where there are none, and the levels above them are too low. The barrier can still be much higher, with so little water to carry a proton or hydrate the group that leaves.", "Water's own path also runs in such a bath, so a barrier above water's doesn't mean that this etchant slows the step."], "members": [{"member": "Ga(OH)₂(H₂O)–PH₂", "note": "Hydrolysis.", "ωB97M-V": 66.4, "PBE0-D3(BJ)": 53.4, "r²SCAN-D4": 51.8, "LC-ωPBE-D3(BJ)": 49.0, "CCSD(T)": 62.8, "ωB97M-V in C-PCM": 68.6}, {"member": "Ga(OH)₂(H₂O)–AsH₂", "note": "Hydrolysis. Its record lists a doubt.", "ωB97M-V": 73.1, "PBE0-D3(BJ)": 61.7, "r²SCAN-D4": 61.0, "LC-ωPBE-D3(BJ)": 54.4, "ωB97M-V in C-PCM": 86.7}], "agreement": {"margin": 4.0, "all methods": {"on_each_member's_sign": {"agree": 2, "disagree": 0}, "on_each_pair's_order": {"agree": 1, "disagree": 0}}, "PBE0-D3(BJ) against ωB97M-V": {"on_each_member's_sign": {"agree": 2, "disagree": 0}, "on_each_pair's_order": {"agree": 1, "disagree": 0}, "mean_difference": -12.2, "mean_absolute_difference_as_percent_of_the_mean_size": 17.5, "mean_absolute_difference_in_changes_between_members_as_percent_of_their_mean_size": 23.9}, "r²SCAN-D4 against ωB97M-V": {"on_each_member's_sign": {"agree": 2, "disagree": 0}, "on_each_pair's_order": {"agree": 1, "disagree": 0}, "mean_difference": -13.4, "mean_absolute_difference_as_percent_of_the_mean_size": 19.1, "mean_absolute_difference_in_changes_between_members_as_percent_of_their_mean_size": 37.3}, "LC-ωPBE-D3(BJ) against ωB97M-V": {"on_each_member's_sign": {"agree": 2, "disagree": 0}, "on_each_pair's_order": {"agree": 1, "disagree": 0}, "mean_difference": -18.1, "mean_absolute_difference_as_percent_of_the_mean_size": 25.9, "mean_absolute_difference_in_changes_between_members_as_percent_of_their_mean_size": 19.4}, "ωB97M-V in C-PCM against ωB97M-V": {"on_each_member's_sign": {"agree": 2, "disagree": 0}, "on_each_pair's_order": {"agree": 1, "disagree": 0}, "mean_difference": 7.9, "mean_absolute_difference_as_percent_of_the_mean_size": 11.3, "mean_absolute_difference_in_changes_between_members_as_percent_of_their_mean_size": 170.1}}}, {"quantity": "the path's highest free energy above the separate reactants at 25 °C, in kJ/mol", "methods_and_checks": ["Each cluster is a free molecule, whose name gives the bond that breaks after a dash, or as atoms 1 and 2 of its SMILES, and one step's rate isn't a film's etch rate. The functionals' values are def2-TZVPD single points by PySCF 2.15.1, in SMD water unless another continuum is named, on B3LYP-D4's structures, which a learned potential proposed, and with B3LYP-D4's vibrations. Any CCSD(T) is Psi4 1.11's DLPNO, with MP2's correction to the basis limit and ωB97M-V's solvation. The separate reactants are the cluster alone, and the etchant with its waters, each at 1 mol/L but for water, which is pure. Every method's barrier is along the path whose top is the lowest found by ωB97M-V, though it may start from a minimum beside that path, and every method's highest free energy is on that same path, which needn't be the lowest by the other methods. These calculations missed their check against measurements. ωB97M-V's barriers are 13 kJ/mol (17%) off on average for molecules in water, and order 49 of 53 clearly different pairs rightly, but its differences are about as far off as the measured ones are large. Against films' etch rates it's 27 kJ/mol (30%) off for Si, Ge and their compounds, and 44 (54%) too low for metals' oxides. It orders only 24 of 35 clear pairs of films rightly, and wrongly makes nitride faster than silica in dilute HF, and Ge slower than Si in H₂O₂.", "A metal starts with at most four neighbours here, fewer than it has in many solids, and so may react far more easily than its film. Its levels include its uptake of water, which is taken to be fast, so they aren't like for like with a nonmetal's. It can take up only the case's own few waters, which it shares with any second metal, so it may still have too few.", "The continuum alone hydrates a small ion too weakly, so with few waters the separate reactants lie too high, by tens of kJ/mol where there are none, and the levels above them are too low. The barrier can still be much higher, with so little water to carry a proton or hydrate the group that leaves.", "Water's own path also runs in such a bath, so a barrier above water's doesn't mean that this etchant slows the step."], "members": [{"member": "Ga(OH)₂(H₂O)–PH₂", "ωB97M-V": 41.9, "PBE0-D3(BJ)": 26.7, "r²SCAN-D4": 28.4, "LC-ωPBE-D3(BJ)": 30.1, "CCSD(T)": 39.7, "ωB97M-V in C-PCM": 32.4}, {"member": "Ga(OH)₂(H₂O)–AsH₂", "ωB97M-V": 48.4, "PBE0-D3(BJ)": 35.1, "r²SCAN-D4": 38.0, "LC-ωPBE-D3(BJ)": 35.8, "ωB97M-V in C-PCM": 51.3}], "agreement": {"margin": 4.0, "all methods": {"on_each_member's_sign": {"agree": 2, "disagree": 0}, "on_each_pair's_order": {"agree": 1, "disagree": 0}}, "PBE0-D3(BJ) against ωB97M-V": {"on_each_member's_sign": {"agree": 2, "disagree": 0}, "on_each_pair's_order": {"agree": 1, "disagree": 0}, "mean_difference": -14.2, "mean_absolute_difference_as_percent_of_the_mean_size": 31.6, "mean_absolute_difference_in_changes_between_members_as_percent_of_their_mean_size": 29.2}, "r²SCAN-D4 against ωB97M-V": {"on_each_member's_sign": {"agree": 2, "disagree": 0}, "on_each_pair's_order": {"agree": 1, "disagree": 0}, "mean_difference": -11.9, "mean_absolute_difference_as_percent_of_the_mean_size": 26.5, "mean_absolute_difference_in_changes_between_members_as_percent_of_their_mean_size": 47.7}, "LC-ωPBE-D3(BJ) against ωB97M-V": {"on_each_member's_sign": {"agree": 2, "disagree": 0}, "on_each_pair's_order": {"agree": 1, "disagree": 0}, "mean_difference": -12.2, "mean_absolute_difference_as_percent_of_the_mean_size": 27.0, "mean_absolute_difference_in_changes_between_members_as_percent_of_their_mean_size": 12.3}, "ωB97M-V in C-PCM against ωB97M-V": {"on_each_member's_sign": {"agree": 2, "disagree": 0}, "on_each_pair's_order": {"agree": 1, "disagree": 0}, "mean_difference": -3.3, "mean_absolute_difference_as_percent_of_the_mean_size": 13.7, "mean_absolute_difference_in_changes_between_members_as_percent_of_their_mean_size": 190.8}}}]}